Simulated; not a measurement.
{"series": "In clusters on bare ZrN(100)", "what_changes": "the number of atoms", "about": "These values are gathered from the members' own records, and the series may have further members that aren't given here. A pair of members is compared in the methods that have both. The methods disagree on it if two put it in opposite orders, each by more than any stated margin, and it's otherwise too close to tell if one is within that margin. Signs are counted likewise. A percentage is null where the mean size is within the margin. Agreement between methods doesn't show that they're right.", "quantities": [{"quantity": "binding of the last atom, against a lone adatom, in eV", "methods_and_checks": ["Slab DFT in our DFT code, on the lowest flat and heaped clusters that a search with learned potentials and DFT found. Each semilocal method relaxed those, and any hybrid's or VASP's values are single points. A positive binding is a gain. One that breaks or much stretches a bond of the slab counts as reacted, and is used only where no other was found, or where most clusters react. A cluster is heaped if an atom sits on top of others, or stands over 1.2 Å above one and clearly further from the slab, so an upright one counts. Any other is called flat, and can be tilted, puckered or even three-dimensional. Either may be a saddle. This method missed our own marks against measurements. In r²SCAN+rVV10, dimers' binding on metals had a median error of 47% (0.09 eV; always guessing the measured median gives 34%), too strong in 6 of 14, with the right sign in 10 of 11 changes over 0.1 eV. Lone atoms' binding, nearly all on metals, had a median error of 26% (0.53 eV; always guessing the measured median gives 15%), too strong in 21 of 26, with the right sign in 48 of 62 changes over 0.1 eV. Whether the flat cluster of six is the lower gave the observed wetting in 50 of 59 pairs, and wrongly said 'wets' in 9 and 'does not wet' in 0, while guessing that metals alone are wetted gets 50. No nitride, silica or passivated face was among these. The search can miss a form's lowest cluster, and the slab, its mesh or a sheet's cell can be too small. A search of twice the effort from another seed, on 25 random pairs whose surface mostly stays intact, ended over 0.1 eV lower for 8 of 129 structures and as much higher for 1 (by at most 1.2 eV, or 11% of that one's binding against free atoms). It found 6 forms that the first hadn't, and missed 3. With a denser mesh (and a metal one layer thicker) or a wider sheet, the binding per atom of 12 clusters of four against free atoms moved by at most 0.09 eV (2%). Heaped less flat moved by at most 0.11 eV (10% of its mean size), but for one case whose new search missed the lowest heap, by 2.0 eV."], "members": [{"member": "2 atoms", "r²SCAN+rVV10": 0.52, "RPBE": 0.57, "PBEsol": 0.65}, {"member": "3 atoms", "r²SCAN+rVV10": 0.23, "RPBE": 0.31, "PBEsol": 0.39}, {"member": "4 atoms", "r²SCAN+rVV10": 0.58, "RPBE": 0.66, "PBEsol": 0.82}, {"member": "5 atoms", "note": "Its own record lists doubts.", "r²SCAN+rVV10": 0.03, "RPBE": 0.16, "PBEsol": 0.23}, {"member": "6 atoms", "note": "Its own record lists doubts.", "r²SCAN+rVV10": 0.28, "RPBE": 0.41, "PBEsol": 0.55}], "agreement": {"margin": 0.05, "all methods": {"on_each_member's_sign": {"agree": 4, "disagree": 0, "too_close_to_tell": 1}, "on_each_pair's_order": {"agree": 9, "disagree": 0, "too_close_to_tell": 1}}, "RPBE against r²SCAN+rVV10": {"on_each_member's_sign": {"agree": 4, "disagree": 0, "too_close_to_tell": 1}, "on_each_pair's_order": {"agree": 9, "disagree": 0, "too_close_to_tell": 1}, "mean_difference": 0.094, "mean_absolute_difference_as_percent_of_the_mean_size": 28.7, "mean_absolute_difference_in_changes_between_members_as_percent_of_their_mean_size": 15.1}, "PBEsol against r²SCAN+rVV10": {"on_each_member's_sign": {"agree": 4, "disagree": 0, "too_close_to_tell": 1}, "on_each_pair's_order": {"agree": 9, "disagree": 0, "too_close_to_tell": 1}, "mean_difference": 0.2, "mean_absolute_difference_as_percent_of_the_mean_size": 61.0, "mean_absolute_difference_in_changes_between_members_as_percent_of_their_mean_size": 25.9}}}, {"quantity": "heaped less flat, for the whole cluster (positive if flat is lower), in eV", "methods_and_checks": ["Slab DFT in our DFT code, on the lowest flat and heaped clusters that a search with learned potentials and DFT found. Each semilocal method relaxed those, and any hybrid's or VASP's values are single points. A positive binding is a gain. One that breaks or much stretches a bond of the slab counts as reacted, and is used only where no other was found, or where most clusters react. A cluster is heaped if an atom sits on top of others, or stands over 1.2 Å above one and clearly further from the slab, so an upright one counts. Any other is called flat, and can be tilted, puckered or even three-dimensional. Either may be a saddle. This method missed our own marks against measurements. In r²SCAN+rVV10, dimers' binding on metals had a median error of 47% (0.09 eV; always guessing the measured median gives 34%), too strong in 6 of 14, with the right sign in 10 of 11 changes over 0.1 eV. Lone atoms' binding, nearly all on metals, had a median error of 26% (0.53 eV; always guessing the measured median gives 15%), too strong in 21 of 26, with the right sign in 48 of 62 changes over 0.1 eV. Whether the flat cluster of six is the lower gave the observed wetting in 50 of 59 pairs, and wrongly said 'wets' in 9 and 'does not wet' in 0, while guessing that metals alone are wetted gets 50. No nitride, silica or passivated face was among these. The search can miss a form's lowest cluster, and the slab, its mesh or a sheet's cell can be too small. A search of twice the effort from another seed, on 25 random pairs whose surface mostly stays intact, ended over 0.1 eV lower for 8 of 129 structures and as much higher for 1 (by at most 1.2 eV, or 11% of that one's binding against free atoms). It found 6 forms that the first hadn't, and missed 3. With a denser mesh (and a metal one layer thicker) or a wider sheet, the binding per atom of 12 clusters of four against free atoms moved by at most 0.09 eV (2%). Heaped less flat moved by at most 0.11 eV (10% of its mean size), but for one case whose new search missed the lowest heap, by 2.0 eV."], "members": [{"member": "5 atoms", "note": "Its own record lists doubts.", "r²SCAN+rVV10": 0.49, "RPBE": 0.2, "PBEsol": 0.38}, {"member": "6 atoms", "note": "Its own record lists doubts.", "r²SCAN+rVV10": 0.6, "RPBE": 0.37, "PBEsol": 0.59}], "agreement": {"margin": 0.05, "all methods": {"on_each_member's_sign": {"agree": 2, "disagree": 0}, "on_each_pair's_order": {"agree": 1, "disagree": 0}}, "RPBE against r²SCAN+rVV10": {"on_each_member's_sign": {"agree": 2, "disagree": 0}, "on_each_pair's_order": {"agree": 1, "disagree": 0}, "mean_difference": -0.26, "mean_absolute_difference_as_percent_of_the_mean_size": 47.7, "mean_absolute_difference_in_changes_between_members_as_percent_of_their_mean_size": 54.5}, "PBEsol against r²SCAN+rVV10": {"on_each_member's_sign": {"agree": 2, "disagree": 0}, "on_each_pair's_order": {"agree": 1, "disagree": 0}, "mean_difference": -0.06, "mean_absolute_difference_as_percent_of_the_mean_size": 11.0, "mean_absolute_difference_in_changes_between_members_as_percent_of_their_mean_size": 90.9}}}]}